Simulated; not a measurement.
{"formula": "Sr4RhNbO8", "space_group": "Cmmm", "property": "effective masses", "method": {"name": "r²SCAN without spin–orbit coupling or phonons, as the bare bands' conductivity masses, averaged over each edge's carriers at 300 K", "program": "The DFT code and BoltzTraP2 26.3.1", "known_error": "We have no test on the edges of a gap that may lie between d levels, whose masses depend strongly on the functional."}, "notes": ["A carrier's mass is the harmonic mean over directions.", "The distance to the next band is the least at one k-point, among the states within 0.1 eV of the edge.", "Values are capped at 50 mₑ. A heavier mass is only rough, and the interpolation's noise can make it far too light.", "Coordinates of k are in the reciprocal axes of the conventional cell.", "The remaining notes are on the crystal's structure and ground state.", "In our tests on compounds of Rh, Ir, Pd, Pt or Au with oxygen or a halogen, the gap in r²SCAN was typically 30 to 50% narrower than HSE06's, which may itself be too wide."], "caution": "Some of these results are doubtful; see the notes after them.", "values": {"electron_mass_mₑ": 0.42, "electron_masses_by_direction_mₑ": {"along a": 0.28, "along c": 0.28, "along b": "over 50"}, "electron_density_of_states_mass_mₑ": 1.5, "effective_density_of_conduction_states_at_300_K_per_cm3": 4.5e+19, "conduction_bottom_at": "zone-boundary point k = (0, 1, 0)", "distance_to_the_next_conduction_band_eV": 0.73, "hole_mass_mₑ": 1.9, "hole_masses_by_direction_mₑ": {"along a": 1.3, "along c": 1.3, "along b": 48}, "hole_density_of_states_mass_mₑ": 4.2, "effective_density_of_valence_states_at_300_K_per_cm3": 2.1e+20, "valence_top_at": "zone-boundary point k = (0.5, 0.5, 0.5)", "distance_to_the_next_valence_band_eV": 0.05}, "structure": {"cell": {"a": 5.567, "b": 12.711, "c": 5.559}, "sites": [["Sr", "4i", 0, 0.3524, 0], ["Sr", "4j", 0, 0.1453, 0.5], ["Rh", "2a", 0, 0, 0], ["Nb", "2c", 0.5, 0, 0.5], ["O", "4i", 0, 0.1641, 0], ["O", "4j", 0, 0.3395, 0.5], ["O", "8o", 0.2527, 0, 0.2535]], "relaxed_in": "r²SCAN", "starting_structure": "a guess, made by putting other elements into another crystal's structure, and relaxing or resizing it with learned potentials"}, "ground_state": {"method": "r²SCAN", "program": "dft", "energy_above_hull_meV_per_atom": 0, "magnetic_order": "none"}, "notes_on_the_results": {"notes": ["Electrons, whose edge lies at the zone-boundary point k = (0, 1, 0): 0.28 mₑ along a, 0.28 along c and 11000 along b, with a harmonic mean of 0.42. Their density-of-states mass, with all bands and valleys, is 1.47 mₑ. At the edge's own wavevector, the next band lies 1.03 eV higher. Among the states within 0.1 eV of the edge, that vertical distance falls to about 0.73 eV.", "The gap of these bands, 1.74 eV, is well under HSE06's with spin–orbit coupling, 3.25, but HSE06 can overstate the gaps of such compounds, so either may be the nearer."]}, "run_times": {"this_property": ["r²SCAN single point with band energies, 2 runs (14 atoms, 48 k-points): 9 s (bands at 1 k-point) and 19 s (bands at 58 k-points) on 4 vCPUs (AMD EPYC).", "r²SCAN single point with band energies, 5 runs (14 atoms, 48 k-points): from 13 s (bands at 257 k-points) to 22 s (bands at 320 k-points) on 16 vCPUs (AMD EPYC), summing to 87 s.", "BoltzTraP2, band interpolation and Boltzmann transport (14 atoms, 4 bands, 804 irreducible k-points): 23 s on 4 vCPUs (Intel Xeon).", "Together these used 27 vCPU-minutes."]}}